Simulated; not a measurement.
{"formula": "Ag6InO8Cl", "space_group": "Fm-3m", "property": "orbital make-up of the electronic states", "method": {"name": "r²SCAN, with Löwdin's projections of the states", "program": "our DFT code", "known_error": "In our tests on 61 crystals, our DFT code and VASP agreed within 0.05 eV on a centre and 1 point on a share nine times in ten, but another choice of orbitals often changes a share by 10 to 60% of itself, and typically moves a centre by 0.1 eV, or by 0.3 for an early metal's d and 0.7 for a metal's p."}, "notes": ["Our DFT code projects the states on free atoms' orbitals, made orthogonal by Löwdin's method, and our own script averages over energy, so counts and shares are approximate.", "A shell's centre is the mean energy of the middle 80% of its filled states, over all its element's atoms, and its marks are the means around their 10% and 90% points. Its count includes its share of the bonds, so a formally empty shell has one too.", "What a shell has below the lowest energy that is counted, as in the 2s bands of N, O and F, is left out, so its count can be short.", "Energies are from the Fermi level, and states are counted down to −12 eV, or −17 for In 5s. A shell may have gaps between its marks, so its centre is a mean and needn't be a level. Weight in a distant band can pull a mark far out, and the centre too.", "Densities of states are of both spins, and are converged to about 5%, except beside narrow peaks and in dips. Those at the Fermi level are averaged over about 0.1 eV, so beside a steep edge they take in its tail.", "The rest of the states lies in shells that aren't named, such as most elements' outer s, or in no orbital, as between the atoms. Most metals' empty p shells aren't projected on, so their neighbours' counts and shares take in part of that weight.", "These states are calculated without spin–orbit coupling, which would split In 5p."], "caution": "The crystal's structure or ground state is in some doubt; see the notes after the results.", "values": {"filled_shells": {"Ag 4d": {"electrons_per_atom": 9.3, "centre_eV": -4.23, "lower_mark_eV": -6.6, "upper_mark_eV": -2.2}, "In 5s": {"electrons_per_atom": 0.6, "centre_eV": -5.65, "lower_mark_eV": -7.5, "upper_mark_eV": -3.1}, "In 5p": {"electrons_per_atom": 0.7, "centre_eV": -4.36, "lower_mark_eV": -7.1, "upper_mark_eV": -1.0}, "Cl 3p": {"electrons_per_atom": 5.7, "centre_eV": -1.85, "lower_mark_eV": -3.5, "upper_mark_eV": -1.4}, "O 2p": {"electrons_per_atom": 4.9, "centre_eV": -4.21, "lower_mark_eV": -6.9, "upper_mark_eV": -1.8}}, "states_at_the_fermi_level_per_eV_per_atom": 0.5, "mean_states_per_eV_per_atom_in_ranges_from_the_fermi_level": {"−1.5 to 0 eV": 0.26, "−0.3 to 0 eV": 0.51, "0 to 0.3 eV": 0.49, "0 to 1.5 eV": 0.33}, "shares_at_the_fermi_level_percent": {"O 2p": 51, "Ag 4d": 41, "Cl 3p": 2, "In 5p": 1, "the rest": 6}, "states_at_the_fermi_level_per_eV_per_atom_of_its_element": {"Ag 4d": 0.55, "In 5s": 0.0, "In 5p": 0.069, "Cl 3p": 0.12, "O 2p": 0.51}}, "structure": {"cell": {"a": 9.816}, "sites": [["Ag", "24d", 0, 0.25, 0.25], ["In", "4a", 0, 0, 0], ["Cl", "4b", 0.5, 0.5, 0.5], ["O", "32f", 0.1366, 0.1366, 0.1366]], "relaxed_in": "r²SCAN", "starting_structure": "a guess, made by putting other elements into another crystal's structure, and relaxing or resizing it with learned potentials"}, "ground_state": {"method": "r²SCAN", "program": "our DFT code", "energy_above_hull_meV_per_atom": 2, "magnetic_order": "none"}, "notes_on_the_results": {"notes": ["Within 1.5 eV of the Fermi level the density of states, per eV and atom and averaged over about 0.1 eV, is highest (0.90) at the lower end of that range. Unaveraged, it is under 0.002, as in a gap or a very light band, from about −1.22 to −0.67 eV.", "The remaining notes are on the crystal's structure and ground state.", "By the formula's charges, there are holes on its Ag or its anions, which r²SCAN may spread too far. So the real crystal may have moments or a gap, as most other salts with such holes do in our calculations."]}, "run_times": {"this_property": ["Our DFT code, r²SCAN single point with density of states (16 atoms, 6×6×6 k-mesh, 12×12×12 k-mesh for the density of states): 8 s on 16 vCPUs (AMD EPYC)."]}}